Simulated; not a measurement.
{"formula": "Sr2BiCmO6", "space_group": "P2_1/c", "property": "altermagnetism and spin splitting", "method": {"name": "r²SCAN", "program": "dft", "known_error": "Its classing of a given order agreed with a second analysis for all 137 antiferromagnets in our tests, so it is as sure as the calculated order and structure."}, "notes": ["These values belong to the calculated collinear order, which may well not be the real one, and another order would have others.", "The values leave out spin–orbit coupling.", "The remaining notes are on the crystal's structure and ground state.", "Nearly all the compounds of Cm from which the hull is built are copies of like elements' compounds, so a missing competing phase is likelier than usual.", "The ground state's band edges weren't searched for again with spin–orbit coupling, so its gap with that may be too wide. The ground state's two gaps alone don't show whether spin–orbit coupling has inverted the bands.", "The gap in r²SCAN is typically 20 to 30% too narrow, by our tests.", "With spin–orbit coupling a gap in r²SCAN is usually too narrow, unless the bands are inverted, so it needn't be nearer the real one than the gap without.", "r²SCAN can choose the wrong magnetic order, or give one to a crystal that really has none."], "structure": {"cell": {"a": 5.948, "b": 6.106, "c": 10.353, "beta": 124.84}, "sites": [["Sr", "4e", 0.2374, 0.0472, 0.7503], ["Bi", "2a", 0, 0, 0], ["Cm", "2d", 0.5, 0, 0.5], ["O", "4e", 0.1339, 0.2154, 0.4442], ["O", "4e", 0.2346, 0.6942, 0.449], ["O", "4e", 0.338, 0.0388, 0.2378]], "relaxed_in": "r²SCAN", "starting_structure": "a guess, made by putting other elements into another crystal's structure, with its cell estimated from like compounds, by learned potentials and a fit to DFT's volumes"}, "values": {"is_altermagnet": false, "largest_spin_moment_within_a_sphere_μB": 6.28, "best_other_order_less_best_altermagnet_meV_per_magnetic_atom": -0.6}, "ground_state": {"method": "r²SCAN", "program": "dft", "energy_above_hull_meV_per_atom": 0, "magnetic_order": "antiferromagnetic"}, "notes_on_the_results": {"notes": ["In the calculated order, spins are opposed in all of the Cm–Cm pairs at 5.95 Å and in half at 6.01 Å. The real crystal's pattern can be another.", "It isn't an altermagnet, since a translation takes one spin's atoms to the other's, which makes the two spins' bands the same at every k-point. Of the orders that were searched, the best altermagnet lies 0.6 meV per Cm higher. That compares the best order of each sort on the structure and k-points of the search's rougher runs, and so leaves out what each gains by relaxing. The two oppose about the same shares of the near pairs of spins, so a list of orders by those shares may show them as one."]}}